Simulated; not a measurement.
{"material": "I-42d CuAlS₂(101) on I-42m Zr₃GeO₈(103)", "family": "junctions of semiconductors and insulators", "design": {"substrate": "Zr3GeO8", "film": "CuAlS2", "fit": 1}, "method": "One abrupt interface between two stoichiometric slabs in vacuum, at 0 K, with the film strained to the substrate. Each crystal was relaxed beforehand in r²SCAN+rVV10 in VASP. The learned potential PET-MAD ranked its faces and endings, and with D3 chose the arrangement, and but for a ferromagnet set the film's thinning and inner displacements and each slab's far face, which DFT holds as they are. r²SCAN+rVV10 in our DFT code (PAW, 480 eV, dipole correction) relaxed up to 6 Å on each side of the interface, and the same atoms of each slab alone, for up to three pairs of endings. The values are those of the pair with the highest work of separation less what its two cuts cost in the potential. Band edges are those of the unstrained bulk crystals in HSE06, plus any spin–orbit shift from r²SCAN in VASP, lined up by the atoms' potentials in each slab's middle, and followed to the interface along any field there.", "check_against_measurements": {"summary": "The valence offsets were compared with published measurements on 103 pairs, whatever face was measured, and the conduction offsets on 40, many of them derived from measured gaps. They were 0.91 and 0.93 eV off (root mean square). Half of the valence offsets were within 0.38 eV, but 19 missed by over 1 eV, and the worst by 3.9 eV. Sorted afterwards, those with a face that is said to be made neutral by a partly filled plane, or with a warning of a field, did no better than predicting no change, and those with a gap of over 6 eV were about 1.2 eV off. The work and the dipole are unchecked. About a fifth of the library was added after this comparison: most of its magnets, ordered alloys and semimetals, every crystal of over 24 atoms, and those with Pr, Nd or a noble gas.", "properties": {"valence offset": {"bar": "missed, with a mean error in a change of 0.92 eV, against a bar of 0.35 and 1.76 for predicting no change", "least_change_taken_as_resolved": "0.95 eV"}, "conduction offset": {"bar": "missed, with a mean error in a change of 0.70 eV, against a bar of 0.35 and 1.42 for predicting no change", "least_change_taken_as_resolved": "0.95 eV"}}}, "known_limit": "Where a line on other endings gives only their values, their warnings weren't printed. Such an ending may have a field, charge in its bands, next to no gap or rearranged atoms, as about half of those in a test of junctions did. Our DFT code often warns that a k-mesh, which is shifted off Γ, lacks the crystal's symmetry. For 107 bulk crystals with that warning, the HSE06 gaps were within 0.1 eV of VASP's. Its effect on the slabs is untested.", "warnings": ["Nothing tests whether the two crystals would react, or whether this interface could be grown. Other faces, endings or oxygen contents can give very different values."], "caution": "Some of these results are doubtful; see the notes after them.", "substrate": {"formula": "Zr3GeO8", "space_group": "I-42m", "lattice_lengths_A": [5.009, 5.009, 10.454], "face": "(103)", "cells_in_the_ending": 1, "outer_planes_before_relaxing": "GeO, O at 0.3 Å, ZrO₂ at 0.8 Å, ZrO₂ at 1.6 Å", "hse06_gap_eV": 5.72, "spin_orbit_coupling_included": true, "bare_ionisation_energy_eV": 8.79, "bare_electron_affinity_eV": 3.07}, "film": {"formula": "CuAlS2", "space_group": "I-42d", "lattice_lengths_A": [5.277, 5.277, 10.446], "face": "(101)", "cells_in_the_ending": 1, "outer_planes_before_relaxing": "S, Al at 0.6 Å, S at 1.1 Å, Al at 1.7 Å", "hse06_gap_eV": 3.14, "spin_orbit_coupling_included": true, "bare_ionisation_energy_eV": 6.44, "bare_electron_affinity_eV": 3.31}, "fit": "3 cells of CuAlS₂(101) on 2 of Zr₃GeO₈(103), with [13-1] along [3-1-1], in 91.7 Å² and 264 atoms; the film is strained by +2.8% and −3.7% in the plane and +0.7% along its normal", "values": {"valence_offset_eV": 2.41, "conduction_offset_eV": -0.17, "work_of_separation_J_per_m2": 1.27, "shortest_distance_across_A": 1.74, "interface_dipole_eV": 0.06, "alignment": "straddling (type I), with the lower conduction edge in CuAlS₂ and the higher valence edge in CuAlS₂"}, "standard_errors": {}, "definitions": {"valence_offset_eV": "The film's valence edge less the substrate's.", "conduction_offset_eV": "The film's conduction edge less the substrate's.", "work_of_separation_J_per_m2": "The energy to part the interface into two relaxed slabs, with the film still strained.", "shortest_distance_across_A": "The shortest distance between an atom of the substrate and one of the film.", "interface_dipole_eV": "How far joining raises the film's levels against the substrate's, from where a common vacuum level puts them."}, "search": ["the learned potential PET-MAD, with D3's dispersion, relaxed 64 placings of 4 pairs of endings, and has a work of separation of 1.34 J/m² for this one", "Zr₃GeO₈ ends, before relaxing and in one cell of its face, in GeO, O at 0.3 Å, ZrO₂ at 0.8 Å, ZrO₂ at 1.6 Å", "CuAlS₂ ends, before relaxing and in one cell of its face, in S, Al at 0.6 Å, S at 1.1 Å, Al at 1.7 Å"], "other_endings": ["in the same DFT with Zr₃GeO₈ ending in ZrO₂, ZrO₂ at 0.9 Å, ZrO₂ at 1.8 Å, GeO at 2.3 Å, which ranks 0.26 J/m² behind: valence offset +1.90 eV, conduction offset −0.68 eV, dipole +0.67 eV and work of separation 1.01 J/m²", "in the same DFT with CuAlS₂ ending in Cu, S at 0.6 Å, Cu at 1.2 Å, S at 1.8 Å, which ranks 0.47 J/m² behind: valence offset +2.13 eV, conduction offset −0.45 eV, dipole −0.41 eV and work of separation 0.76 J/m²"], "bonding": "shortest distance across 1.74 Å (Al–O, the film's atom first); contacts within 1.17 times their covalent radii and 0.7 Å of both atoms' shortest: Al–O 5.5 per nm² at 1.74–1.92 Å, S–Ge 2.2 per nm² at 2.18–2.30 Å, S–Zr 3.3 per nm² at 2.50–2.77 Å", "structure": {"cell_A": [[2.504, 9.153, 0.0], [-10.018, 0.0, 0.0], [0.0, 0.0, 51.84]], "symbols": "O O Zr O Zr O Zr O O O Ge O O O Zr O Zr O Zr O O O Ge O O O Zr O Zr O Zr O O O Ge O O O Zr O Zr O Zr O O O Ge O O O Zr O Zr O Zr O O O Ge O O O Zr O Zr O Zr O O O Ge O O O Zr O Zr O Zr O O O Ge O O O Zr O Zr O Zr O O O Ge O O O Zr O Zr O Zr O O O Ge O O O Zr O Zr O Zr O O O Ge O O O Zr O Zr O Zr O O O Ge O O O Zr O Zr O Zr O O O Ge O O O Zr O Zr O Zr O O O Ge O O O Zr O Zr O Zr O O O Ge O Cu S Cu S Al S Al S Cu S Cu S Al S Al S Cu S Cu S Al S Al S Cu S Cu S Al S Al S Cu S Cu S Al S Al S Cu S Cu S Al S Al S Cu S Cu S Al S Al S Cu S Cu S Al S Al S Cu S Cu S Al S Al S Cu S Cu S Al S Al S Cu S Cu S Al S Al S Cu S Cu S Al S Al S", "substrate_atoms": 168, "positions_from_the_learned_potential_A": [[-1.11, 3.36, 6.58], [-1.8, 0.07, 6.6], [-2.37, 1.9, 7.15], [-6.35, 6.22, 7.63], [-5.12, 7.8, 7.82], [-3.96, 0.42, 7.75], [-5.23, 4.39, 8.07], [-3.94, 6.04, 8.19], [-3.61, 3.06, 8.33], [-1.26, 1.91, 8.86], [-5.03, 0.64, 9.11], [-3.63, 8.4, 9.26], [-6.1, 7.79, 9.67], [-1.5, 4.46, 9.62], [-2.53, 6.26, 9.64], [-4.06, 1.23, 10.44], [-2.58, 2.82, 10.48], [-3.88, 4.55, 10.54], [-4.95, 8.34, 11.27], [-1.57, 1.03, 11.31], [-3.44, 7.02, 11.4], [-6.04, 6.24, 11.75], [-4.99, 4.84, 11.9], [-1.07, 3.43, 12.06], [-3.49, 2.65, 12.4], [-6.53, 8.66, 12.53], [-5.01, 1.3, 12.62], [-3.94, 5.19, 13.28], [-2.5, 6.9, 13.33], [-3.94, 8.61, 13.38], [-2.5, 3.35, 14.05], [-1.52, 5.14, 14.13], [-0.99, 2.0, 14.27], [-3.57, 1.22, 14.6], [-5.01, 8.96, 14.76], [-6.08, 7.54, 14.92], [-3.49, 6.76, 15.26], [-4.02, 3.62, 15.39], [-5.01, 5.41, 15.48], [-1.44, 0.15, 16.14], [-5.01, 1.86, 16.19], [-1.44, 3.57, 16.24], [-2.5, 7.46, 16.91], [-4.02, 0.1, 16.99], [-5.99, 6.11, 17.13], [-3.57, 5.33, 17.46], [-2.5, 3.91, 17.62], [-3.57, 2.5, 17.78], [-0.99, 1.72, 18.12], [-4.02, 7.73, 18.25], [-2.5, 0.37, 18.34], [-1.44, 4.26, 19.0], [-5.01, 5.97, 19.05], [-6.44, 7.68, 19.1], [-5.01, 2.42, 19.77], [-4.02, 4.21, 19.85], [-3.49, 1.07, 19.99], [-1.07, 0.29, 20.32], [-2.5, 8.03, 20.48], [-3.57, 6.61, 20.64], [-5.99, 5.82, 20.98], [-1.52, 2.69, 21.12], [-2.49, 4.47, 21.14], [-6.42, 8.35, 21.85], [-2.51, 0.92, 21.89], [-3.94, 2.62, 21.97], [-5.02, 6.48, 22.62], [-4.07, 8.32, 22.83], [-3.41, 5.22, 22.82], [-5.99, 4.41, 23.19], [-4.96, 2.98, 23.39], [-1.1, 1.72, 23.52], [-3.47, 0.75, 23.83], [-6.55, 6.74, 23.99], [-2.51, 8.69, 24.07], [-3.75, 3.25, 24.66], [-2.49, 4.95, 24.7], [-4.0, 6.53, 24.91], [-2.25, 1.5, 25.32], [-1.55, 3.43, 25.77], [1.46, 9.13, 25.46], [-5.8, 8.72, 25.62], [-5.11, 7.22, 26.08], [-6.44, 6.16, 26.55], [-6.12, 3.36, 6.58], [-6.81, 0.07, 6.6], [-7.37, 1.9, 7.15], [-1.34, 6.22, 7.63], [-0.11, 7.8, 7.82], [-8.97, 0.42, 7.75], [-0.22, 4.39, 8.07], [1.07, 6.04, 8.19], [-8.62, 3.06, 8.33], [-6.27, 1.91, 8.86], [-0.02, 0.64, 9.11], [1.38, 8.4, 9.26], [-1.09, 7.79, 9.67], [-6.51, 4.46, 9.62], [-7.54, 6.26, 9.64], [-9.07, 1.23, 10.44], [-7.59, 2.82, 10.48], [1.13, 4.55, 10.54], [0.06, 8.34, 11.27], [-6.58, 1.03, 11.31], [1.57, 7.02, 11.4], [-1.03, 6.24, 11.75], [0.01, 4.84, 11.9], [-6.08, 3.43, 12.06], [-8.5, 2.65, 12.4], [-1.52, 8.66, 12.53], [0.0, 1.3, 12.62], [1.07, 5.19, 13.28], [-7.51, 6.9, 13.33], [1.07, 8.61, 13.38], [-7.51, 3.35, 14.05], [-6.53, 5.14, 14.13], [-5.99, 2.0, 14.27], [-8.58, 1.22, 14.6], [-0.0, 8.96, 14.76], [-1.07, 7.54, 14.92], [1.52, 6.76, 15.26], [0.99, 3.62, 15.39], [-0.0, 5.41, 15.48], [-6.44, 0.15, 16.14], [0.0, 1.86, 16.19], [-6.44, 3.57, 16.24], [-7.51, 7.46, 16.91], [-9.03, 0.1, 16.99], [-0.99, 6.11, 17.13], [1.44, 5.33, 17.46], [-7.51, 3.91, 17.62], [-8.58, 2.5, 17.78], [-5.99, 1.72, 18.12], [0.99, 7.73, 18.25], [-7.51, 0.37, 18.34], [-6.44, 4.26, 19.0], [-0.0, 5.97, 19.05], [-1.44, 7.68, 19.1], [0.0, 2.42, 19.77], [0.99, 4.21, 19.85], [-8.5, 1.07, 19.99], [-6.08, 0.29, 20.32], [-7.51, 8.03, 20.48], [1.44, 6.61, 20.64], [-0.96, 5.83, 21.02], [-6.53, 2.69, 21.12], [-7.52, 4.48, 21.17], [-1.49, 8.35, 21.91], [-7.51, 0.95, 21.87], [-8.96, 2.7, 21.88], [0.03, 6.52, 22.67], [1.0, 8.3, 22.75], [-8.47, 5.18, 22.86], [-1.0, 4.45, 23.25], [0.09, 3.03, 23.31], [-6.06, 1.58, 23.5], [-8.54, 0.99, 23.69], [-1.42, 6.89, 24.24], [-7.36, 8.63, 24.01], [-8.86, 3.28, 24.68], [-7.46, 4.94, 24.81], [0.94, 6.43, 25.08], [-7.51, 1.67, 25.39], [-6.48, 3.33, 25.55], [-5.77, 0.54, 25.81], [-1.11, 8.59, 26.23], [-0.37, 6.95, 26.13], [-1.54, 5.7, 26.63], [0.48, 4.59, 44.66], [0.04, 2.62, 45.26], [-8.13, 2.49, 44.03], [-3.22, 3.37, 43.71], [-1.05, 2.65, 43.32], [-6.82, 3.55, 42.56], [-0.52, 5.98, 42.02], [-0.45, 3.82, 41.44], [-8.33, 3.26, 40.86], [-4.03, 4.12, 40.22], [-1.87, 3.53, 39.68], [-7.58, 4.4, 39.01], [-9.62, 0.76, 38.48], [-1.14, 4.71, 37.85], [0.99, 4.14, 37.28], [-8.94, 1.97, 36.71], [-2.62, 4.45, 36.12], [-8.34, 5.31, 35.48], [-0.35, 1.67, 34.94], [-1.88, 5.59, 34.26], [0.25, 5.0, 33.73], [0.38, 2.85, 33.11], [-7.49, 2.28, 32.49], [-3.34, 3.14, 31.91], [-1.18, 2.63, 31.4], [-6.85, 3.4, 30.66], [-0.4, 6.13, 30.08], [-0.51, 3.92, 29.68], [-8.5, 3.08, 29.05], [-3.88, 4.08, 28.12], [-1.55, 4.01, 27.52], [-8.61, 4.44, 27.29], [-3.69, 1.54, 44.66], [-1.63, 8.72, 45.26], [0.22, 8.59, 44.03], [-7.4, 0.32, 43.71], [-2.72, 8.75, 43.32], [-0.98, 0.5, 42.56], [-4.69, 2.93, 42.02], [-4.62, 0.76, 41.44], [-2.48, 0.2, 40.86], [-8.2, 1.06, 40.22], [-6.05, 0.48, 39.68], [-1.74, 1.35, 39.01], [-1.27, 6.87, 38.48], [-5.32, 1.66, 37.85], [-3.18, 1.09, 37.28], [-0.59, 8.08, 36.71], [-6.8, 1.4, 36.12], [-2.5, 2.25, 35.48], [-2.02, 7.77, 34.94], [-6.06, 2.54, 34.26], [-3.92, 1.95, 33.73], [-1.28, 8.95, 33.11], [0.86, 8.4, 32.56], [-7.42, 0.1, 31.91], [-2.77, 8.72, 31.3], [-0.84, 0.42, 30.86], [-4.63, 2.95, 29.95], [-4.49, 0.67, 29.41], [-2.29, 0.25, 29.18], [-8.08, 1.16, 28.13], [-4.96, 0.02, 27.27], [-1.61, 1.66, 27.74], [-5.36, 7.64, 44.66], [-5.8, 5.67, 45.26], [-3.96, 5.54, 44.03], [0.95, 6.42, 43.71], [-6.9, 5.7, 43.32], [-2.65, 6.6, 42.56], [-6.36, 9.03, 42.02], [-6.29, 6.87, 41.44], [-4.15, 6.31, 40.86], [0.15, 7.17, 40.22], [-7.72, 6.58, 39.68], [-3.41, 7.45, 39.01], [-5.45, 3.81, 38.48], [-6.99, 7.76, 37.85], [-4.85, 7.19, 37.28], [-4.76, 5.03, 36.71], [1.55, 7.5, 36.12], [-4.17, 8.36, 35.48], [-6.19, 4.72, 34.94], [2.29, 8.64, 34.26], [-5.59, 8.06, 33.73], [-5.46, 5.9, 33.11], [-3.32, 5.3, 32.55], [0.9, 6.24, 31.98], [-7.05, 5.48, 31.52], [-2.62, 6.5, 30.8], [-6.23, 9.06, 29.9], [-6.27, 6.72, 29.76], [-4.18, 5.9, 29.28], [0.54, 7.3, 28.35], [-7.47, 6.19, 27.97], [-3.82, 7.54, 27.83]], "relaxed_positions_A": [[-1.11, 3.36, 6.58], [-1.8, 0.07, 6.6], [-2.37, 1.9, 7.15], [-6.35, 6.22, 7.63], [-5.12, 7.8, 7.82], [-3.96, 0.42, 7.75], [-5.23, 4.39, 8.07], [-3.94, 6.04, 8.19], [-3.61, 3.06, 8.33], [-1.26, 1.91, 8.86], [-5.03, 0.64, 9.11], [-3.63, 8.4, 9.26], [-6.1, 7.79, 9.67], [-1.5, 4.46, 9.62], [-2.53, 6.26, 9.64], [-4.06, 1.23, 10.44], [-2.58, 2.82, 10.48], [-3.88, 4.55, 10.54], [-4.95, 8.34, 11.27], [-1.57, 1.03, 11.31], [-3.44, 7.02, 11.4], [-6.04, 6.24, 11.75], [-4.99, 4.84, 11.9], [-1.07, 3.43, 12.06], [-3.49, 2.65, 12.4], [-6.53, 8.66, 12.53], [-5.01, 1.3, 12.62], [-3.94, 5.19, 13.28], [-2.5, 6.9, 13.33], [-3.94, 8.61, 13.38], [-2.5, 3.35, 14.05], [-1.52, 5.14, 14.13], [-0.99, 2.0, 14.27], [-3.57, 1.22, 14.6], [-5.01, 8.96, 14.76], [-6.08, 7.54, 14.92], [-3.49, 6.76, 15.26], [-4.02, 3.62, 15.39], [-5.01, 5.41, 15.48], [-1.44, 0.15, 16.14], [-5.01, 1.86, 16.19], [-1.44, 3.57, 16.24], [-2.5, 7.46, 16.91], [-4.02, 0.1, 16.99], [-5.99, 6.11, 17.13], [-3.57, 5.33, 17.46], [-2.5, 3.91, 17.62], [-3.57, 2.5, 17.78], [-0.99, 1.72, 18.12], [-4.02, 7.73, 18.25], [-2.5, 0.37, 18.34], [-1.44, 4.26, 19.0], [-5.01, 5.97, 19.05], [-6.44, 7.68, 19.1], [-5.01, 2.42, 19.77], [-4.02, 4.21, 19.85], [-3.49, 1.07, 19.99], [-1.07, 0.29, 20.32], [-2.5, 8.03, 20.48], [-3.57, 6.61, 20.64], [-6.0, 5.83, 20.98], [-1.53, 2.68, 21.1], [-2.49, 4.47, 21.17], [-6.42, 8.37, 21.84], [-2.52, 0.92, 21.9], [-3.97, 2.6, 21.96], [-5.04, 6.48, 22.65], [-4.07, 8.3, 22.85], [-3.48, 5.16, 22.8], [-6.04, 4.39, 23.16], [-4.98, 2.99, 23.39], [-1.09, 1.7, 23.5], [-3.45, 0.72, 23.83], [-6.62, 6.74, 23.96], [-2.5, 8.69, 24.09], [-3.76, 3.22, 24.64], [-2.51, 4.96, 24.7], [-4.1, 6.42, 24.9], [-2.26, 1.5, 25.31], [-1.58, 3.43, 25.77], [1.48, 9.13, 25.47], [-5.73, 8.7, 25.54], [-5.12, 7.19, 26.1], [-6.52, 6.21, 26.53], [-6.12, 3.36, 6.58], [-6.81, 0.07, 6.6], [-7.37, 1.9, 7.15], [-1.34, 6.22, 7.63], [-0.11, 7.8, 7.82], [-8.97, 0.42, 7.75], [-0.22, 4.39, 8.07], [1.07, 6.04, 8.19], [-8.62, 3.06, 8.33], [-6.27, 1.91, 8.86], [-0.02, 0.64, 9.11], [1.38, 8.4, 9.26], [-1.09, 7.79, 9.67], [-6.51, 4.46, 9.62], [-7.54, 6.26, 9.64], [-9.07, 1.23, 10.44], [-7.59, 2.82, 10.48], [1.13, 4.55, 10.54], [0.06, 8.34, 11.27], [-6.58, 1.03, 11.31], [1.57, 7.02, 11.4], [-1.03, 6.24, 11.75], [0.01, 4.84, 11.9], [-6.08, 3.43, 12.06], [-8.5, 2.65, 12.4], [-1.52, 8.66, 12.53], [0.0, 1.3, 12.62], [1.07, 5.19, 13.28], [-7.51, 6.9, 13.33], [1.07, 8.61, 13.38], [-7.51, 3.35, 14.05], [-6.53, 5.14, 14.13], [-5.99, 2.0, 14.27], [-8.58, 1.22, 14.6], [0.0, 8.96, 14.76], [-1.07, 7.54, 14.92], [1.52, 6.76, 15.26], [0.99, 3.62, 15.39], [0.0, 5.41, 15.48], [-6.44, 0.15, 16.14], [0.0, 1.86, 16.19], [-6.44, 3.57, 16.24], [-7.51, 7.46, 16.91], [-9.03, 0.1, 16.99], [-0.99, 6.11, 17.13], [1.44, 5.33, 17.46], [-7.51, 3.91, 17.62], [-8.58, 2.5, 17.78], [-5.99, 1.72, 18.12], [0.99, 7.73, 18.25], [-7.51, 0.37, 18.34], [-6.44, 4.26, 19.0], [0.0, 5.97, 19.05], [-1.44, 7.68, 19.1], [0.0, 2.42, 19.77], [0.99, 4.21, 19.85], [-8.5, 1.07, 19.99], [-6.08, 0.29, 20.32], [-7.51, 8.03, 20.48], [1.44, 6.61, 20.64], [-0.97, 5.84, 21.01], [-6.54, 2.7, 21.09], [-7.53, 4.49, 21.2], [-1.47, 8.37, 21.88], [-7.51, 0.95, 21.89], [-8.97, 2.7, 21.88], [-0.02, 6.54, 22.71], [0.99, 8.29, 22.76], [-8.52, 5.17, 22.87], [-1.05, 4.41, 23.22], [0.09, 3.03, 23.32], [-6.05, 1.55, 23.48], [-8.55, 1.03, 23.7], [-1.59, 6.85, 24.07], [-7.36, 8.65, 24.01], [-8.89, 3.28, 24.71], [-7.51, 4.95, 24.82], [0.81, 6.41, 25.08], [-7.51, 1.67, 25.43], [-6.48, 3.34, 25.5], [-5.73, 0.59, 25.83], [-1.16, 8.49, 26.19], [-0.31, 6.9, 26.35], [-1.57, 5.68, 26.63], [0.45, 4.58, 44.7], [0.01, 2.61, 45.3], [-8.16, 2.48, 44.07], [-3.26, 3.36, 43.75], [-1.09, 2.64, 43.36], [-6.85, 3.55, 42.6], [-0.55, 5.97, 42.06], [-0.48, 3.81, 41.48], [-8.36, 3.25, 40.9], [-4.06, 4.11, 40.26], [-1.91, 3.53, 39.72], [-7.62, 4.39, 39.05], [-9.66, 0.76, 38.52], [-1.18, 4.7, 37.89], [0.96, 4.14, 37.32], [-8.97, 1.97, 36.75], [-2.66, 4.44, 36.16], [-8.38, 5.3, 35.52], [-0.38, 1.67, 34.98], [-1.91, 5.58, 34.3], [0.22, 5.0, 33.77], [0.35, 2.84, 33.15], [-7.52, 2.28, 32.54], [-3.37, 3.14, 31.94], [-1.2, 2.63, 31.43], [-6.91, 3.39, 30.67], [-0.46, 6.06, 30.18], [-0.55, 3.88, 29.66], [-8.54, 3.07, 29.06], [-3.94, 4.09, 28.14], [-1.63, 3.99, 27.53], [-8.61, 4.47, 27.3], [-3.72, 1.53, 44.7], [-1.66, 8.71, 45.3], [0.19, 8.58, 44.07], [-7.43, 0.31, 43.75], [-2.76, 8.74, 43.36], [-1.01, 0.5, 42.6], [-4.73, 2.92, 42.06], [-4.65, 0.76, 41.48], [-2.52, 0.2, 40.9], [-8.23, 1.06, 40.26], [-6.08, 0.48, 39.72], [-1.77, 1.34, 39.05], [-1.31, 6.86, 38.52], [-5.35, 1.65, 37.89], [-3.22, 1.08, 37.32], [-0.62, 8.07, 36.75], [-6.83, 1.39, 36.16], [-2.53, 2.25, 35.52], [-2.05, 7.77, 34.98], [-6.09, 2.53, 34.3], [-3.95, 1.95, 33.77], [-1.32, 8.95, 33.15], [0.82, 8.39, 32.61], [-7.47, 0.11, 31.95], [-2.82, 8.71, 31.38], [-0.88, 0.41, 30.89], [-4.68, 2.94, 29.99], [-4.57, 0.64, 29.44], [-2.37, 0.28, 29.27], [-8.15, 1.17, 28.08], [-4.95, 0.01, 27.27], [-1.72, 1.64, 27.75], [-5.39, 7.63, 44.7], [-5.83, 5.66, 45.3], [-3.99, 5.53, 44.07], [0.92, 6.42, 43.75], [-6.93, 5.69, 43.36], [-2.68, 6.6, 42.6], [-6.4, 9.03, 42.06], [-6.32, 6.86, 41.48], [-4.19, 6.3, 40.9], [0.11, 7.16, 40.26], [-7.75, 6.58, 39.72], [-3.44, 7.44, 39.05], [-5.48, 3.81, 38.52], [-7.02, 7.76, 37.89], [-4.89, 7.19, 37.32], [-4.8, 5.02, 36.75], [1.52, 7.49, 36.16], [-4.2, 8.35, 35.52], [-6.22, 4.72, 34.98], [2.26, 8.63, 34.3], [-5.62, 8.05, 33.77], [-5.49, 5.89, 33.15], [-3.36, 5.29, 32.61], [0.88, 6.24, 32.02], [-7.06, 5.49, 31.54], [-2.66, 6.49, 30.84], [-6.24, 9.08, 29.93], [-6.27, 6.73, 29.79], [-4.2, 5.9, 29.32], [0.52, 7.29, 28.46], [-7.46, 6.19, 28.02], [-3.83, 7.54, 27.82]], "largest_force_eV_per_A": 0.072}, "notes_on_the_results": {"warnings": ["The interface has rearranged, moving an atom of Al in CuAlS₂ by 1.3 Å. The work includes that, and another search could end elsewhere."]}, "run_times": ["structure search with the learned potential PET-MAD and D3 (264 atoms): 1,052 s on 16 vCPUs (AMD EPYC).", "r²SCAN+rVV10 potentials and edges of a bulk crystal in our DFT code, 2 runs (8 to 12 atoms): 6 to 9 s each on 16 vCPUs (AMD EPYC, Intel Xeon).", "HSE06 band edges of a bulk crystal in our DFT code, 2 runs (8 to 12 atoms): 13 to 15 s each on 16 vCPUs (AMD EPYC).", "r²SCAN+rVV10 relaxation of a slab in our DFT code, 7 runs (96 to 264 atoms): 74 to 2,305 s each on 16 vCPUs (AMD EPYC, Intel Xeon).", "r²SCAN+rVV10 single point of a slab in our DFT code, 7 runs (96 to 264 atoms): 32 to 292 s each on 16 vCPUs (AMD EPYC, Intel Xeon)."]}